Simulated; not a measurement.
{"reaction": "Hf(CH3)2Cp2 + cyclo[NHSiH2NHSiH2] → Hf(NHSiH2NHSiH2CH3)(CH3)Cp2", "site": "cyclo[NHSiH2NHSiH2] stands for a silazane ring of two Si. The surface is silicon nitride.", "what": "Exchange, which opens the ring. It breaks Hf–C and Si–N, and makes Hf–N and Si–C.", "abbreviations": {"Cp": "cyclopentadienyl, C5H5"}, "about": "In area-selective deposition, unwanted growth often starts at a few sites or flaws of the surface that should stay bare. This is one first reaction at such a site, of a precursor, a fragment of one, an inhibitor, a co-reactant or a by-product. The second reactant is a small molecule that stands for one site of a surface, and its other groups only cap the bonds that would go on into the solid. It's free in the gas, so it lacks the solid's stiffness, crowding and neighbouring sites, and a cap that bends round and binds can set a value or a trend. Each molecule is taken as a monomer, though some dimerise, as many of Al's do. The entropies and rates are those of two free molecules, so they don't give a chance of sticking to a surface. The reaction was listed by rule, so the same pair may react faster in another way, and its molecules may never have been made. A complex may be held by a cap, and needn't be the lowest. Formulas show which atoms were joined at the start, and no multiple bonds.", "method": {"program": "PySCF 2.15.1, in Gaussian basis sets with density fitting. Elements beyond Kr have scalar-relativistic core potentials, and lighter ones no relativity.", "search": "The learned potential OrbMol-v2 searched each molecule's shapes, conformers and spins. It sought the path from random guesses with the bonds half made, and by drawing the free molecules together, and followed each saddle down on both sides. Isomers of one complex are taken to interconvert freely.", "structures": "The lowest few forms of each molecule and the lowest path's saddles were relaxed in ωB97X-D3(BJ), in def2-TZVP with def2-SVP on C and H. So were that path's intermediates, and the reactants' complex and the deepest one where the potential binds them by over 34 kJ/mol, in one whole spin. That functional also gave the harmonic vibrations (by finite differences), the dipoles, the Mayer bond orders and the Hirshfeld charges, whose free atoms are spherical, spin-restricted Hartree–Fock ones.", "energies": "Single points on those structures in def2-TZVPD, with no counterpoise correction. ωB97M-V is the main method, and each molecule has the spin that is lowest in it. Open shells are unrestricted, and so is a singlet saddle, pair's complex or molecule with a partly filled d shell, where ωB97X-D3(BJ) finds that lower. Those states were tested for stability only in that functional, from which the others start. The d⁰ molecules of Cr, Ru and Os were tested too, unless a doubt says otherwise, but are taken as open shells only where all four functionals prefer that by 8 kJ/mol or more, since exact exchange favours it. Other singlet molecules are restricted and untested. r²SCAN has no exact exchange, and usually puts barriers too low. Spin–orbit coupling is left out, but for the levels of free O, OH and halogen atoms, which are from separate first-order PBE0 runs in our DFT code.", "thermal_terms": "Ideal gases at 1 bar, of rigid rotors with unscaled harmonic vibrations, each in one conformer. The entropy of modes under about 100 cm⁻¹ is damped by Grimme's formula. All the methods share these terms.", "rates": "Transition-state theory from the free reactants over each saddle, with Eckart's tunnelling. That is in series with their meeting, as hard spheres 5 Å across, and with the products' parting, by detailed balance with such a meeting (or for a single product, with its falling apart at kT/h). They're forward rates, in the limit of high pressure, with any complex in a steady state. An error of 10 kJ/mol changes one eightfold at 300 °C. The shared entropies' error can be tenfold too, and isn't in the spread."}, "known_errors": ["Against measurements on small molecules, ωB97M-V missed three of our five marks. Its reaction enthalpies are off by 7 kJ/mol on average (8%) in 27 cases with no transition metal, which passed, and by 20 (24%) in 14 with one, which missed. Its 16 rates of abstraction are off threefold on average, which passed. Its 12 other rates are off twentyfold, and their changes between like cases by 106%, which missed. The worst are its only two of transition metals: Ti(NMe2)4 with NH3 is ten million times too slow, for no known reason, and Fe(CO)4 with H2, which changes spin, 20,000 times too fast. Its 20 activation energies are off by 7 kJ/mol (42%), which missed. In that order CCSD(T), which lacks that Ti case, is off by 6%, 16%, elevenfold, eightfold and 21%. Four more cases have no calculated rate. Nearly all the rates are of silanes and germanes, and none is of Mo, W, Ru, Rh or Ir, nor of an exchange between centres, a silylation, an addition to an oxo or a transfer of O.", "In 47 random cases with a rate, most of them small, a separate search from other random starts gave one over ten times higher in 1 (2%), by 300,000 times, and over ten times lower in 2.", "DFT refines only the potential's lowest saddle for a stage, unless that fails. ", "No site's model was checked against a measurement on a surface. So a small difference between two sites may be chance."], "molecules": {"Hf(CH3)2Cp2": {"spin": "singlet", "reacting_bonds": ["Hf–C 2.25 Å, order 1.07"], "charges_e": ["Hf +0.53"], "dipole_D": 1.9, "symmetry_number": 2}, "cyclo[NHSiH2NHSiH2]": {"spin": "singlet", "reacting_bonds": ["Si–N 1.73 Å, order 1.05"], "charges_e": ["Si +0.42"], "dipole_D": 0.0, "symmetry_number": 4}, "Hf(NHSiH2NHSiH2CH3)(CH3)Cp2": {"spin": "singlet", "reacting_bonds": ["Hf–N 2.09 Å, order 0.98", "Si–C 1.87 Å, order 1.11"], "charges_e": ["Hf +0.56", "Si +0.36"], "dipole_D": 1.65, "symmetry_number": 1}}, "the_parted_bond_in_the_product": "Hf–C 4.99 Å, order 0.00", "reaction_enthalpy_at_298_K_kJ_mol": {"ωB97M-V": -154.6, "PW6B95-D3(BJ)": -153.8, "PBE0-D3(BJ)": -156.8, "r²SCAN-D4": -155.2, "range": "3.0 kJ/mol, 2% of their mean size", "signs": "agree"}, "of_which_zero_point_kJ_mol": 9.9, "reaction_entropy_at_298_K_J_mol_K": -175.4, "ωB97M-V_reaction_free_energy_at_1_bar_kJ_mol": {"100 °C": -88.2, "200 °C": -69.3, "300 °C": -50.4, "400 °C": -31.4}, "paths": [{"whole_spin": "singlet", "tries": 208, "path": "The lowest found. A lower one may exist.", "stages": [{"imaginary_mode_cm-1": "148i", "enthalpy_over_the_free_reactants_at_298_K_kJ_mol": {"ωB97M-V": 47.2, "PW6B95-D3(BJ)": 33.5, "PBE0-D3(BJ)": 44.0, "r²SCAN-D4": 52.8, "range": "19.3 kJ/mol, 43% of their mean size", "signs": "agree"}, "of_which_zero_point_kJ_mol": 17.1, "entropy_at_298_K_J_mol_K": -219.3, "parting": ["Hf–C 2.56 Å, order 0.67", "Si–N 1.81 Å, order 0.83"], "forming": ["Hf–N 2.35 Å, order 0.45", "Si–C 2.38 Å, order 0.41"], "other_bonds_between_the_two": ["Hf–Si 3.25 Å, order 0.17"], "charge_on_the_first_reactants_atoms_e": 0.04, "structure_Å": "Hf 0.00 0.00 0.00; C 0.09 1.66 -1.95; H -0.24 1.69 -3.00; H 1.09 1.19 -2.04; H 0.27 2.70 -1.65; C -1.29 -0.77 1.75; H -0.79 -1.55 2.37; H -1.57 0.05 2.44; H -2.24 -1.22 1.41; C -0.54 -2.46 -0.33; H -1.08 -2.99 0.44; C 0.86 -2.32 -0.40; H 1.58 -2.74 0.30; C 1.17 -1.55 -1.57; H 2.16 -1.28 -1.92; C -0.05 -1.24 -2.21; H -0.17 -0.67 -3.12; C -1.11 -1.76 -1.42; H -2.18 -1.68 -1.64; C 2.22 1.18 0.21; H 2.79 1.41 -0.70; C 2.34 0.01 0.99; H 3.00 -0.83 0.79; C 1.45 0.13 2.08; H 1.29 -0.62 2.86; C 0.80 1.39 1.99; H 0.06 1.77 2.68; C 1.28 2.04 0.83; H 0.98 3.02 0.48; N -3.98 1.24 -1.29; H -4.78 1.02 -1.85; Si -2.27 1.50 -1.77; H -2.16 2.90 -2.25; H -2.13 0.49 -2.85; N -1.95 1.30 -0.01; H -1.52 2.13 0.38; Si -3.68 1.12 0.37; H -4.09 2.25 1.26; H -4.13 -0.13 1.02"}]}], "rates": {"°C": [100, 200, 300, 400], "log10_rate_constant_cm3_per_molecule_and_s": {"ωB97M-V": [-24.5, -23.0, -22.0, -21.2], "PW6B95-D3(BJ)": [-22.6, -21.5, -20.7, -20.2], "PBE0-D3(BJ)": [-24.1, -22.6, -21.7, -21.0], "r²SCAN-D4": [-25.3, -23.6, -22.5, -21.7], "range": [2.7, 2.1, 1.8, 1.5]}, "ωB97M-V_log10_chance_per_collision": [-14.9, -13.4, -12.5, -11.8], "ωB97M-V_limited_at_300_°C_by": "a saddle", "ωB97M-V_tunnelling_factor_at_the_highest_saddle": [1.0, 1.0, 1.0, 1.0]}, "doubts": ["Some of these results are doubtful; see the notes after them."], "notes_on_the_results": {"doubts": ["cyclo[NHSiH2NHSiH2] has an imaginary mode, of 164i cm⁻¹, which is counted as real. A lower structure may lie near."]}, "run_times": ["search over shapes, conformers and spins, with the learned potential OrbMol-v2, 2 runs (29 to 39 atoms): 193 to 569 s each on 16 vCPUs (AMD EPYC).", "ωB97X-D3(BJ) relaxations and vibrations, and single points in four functionals, in PySCF, 2 runs (10 to 29 atoms): 187 to 4,411 s each on 8 vCPUs (AMD EPYC).", "search over shapes, conformers and spins, with the learned potential OrbMol-v2 (10 atoms): 28 s on 4 vCPUs (AMD EPYC).", "ωB97X-D3(BJ) relaxations and vibrations, and single points in four functionals, in PySCF (39 atoms): 8,229 s on 32 vCPUs (Intel Xeon).", "search for a reaction's path, with the learned potential OrbMol-v2, 2 runs (39 atoms): 2,697 to 3,763 s each on 16 vCPUs (AMD EPYC).", "ωB97X-D3(BJ) saddle search and vibrations, and single points in four functionals, in PySCF (39 atoms): 6,038 s on 32 vCPUs (AMD EPYC)."]}